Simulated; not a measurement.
{"series": "Wet etching by HO₂⁻, keeping its O–O bond, with 3 further water molecules: Si–F, with OH or OSiH₃ on the centre", "what_changes": "the number of OSiH₃ groups on the centre", "about": "These values are gathered from the members' own records, and the series may have further members that aren't given here. A pair of members is compared in the methods that have both. The methods disagree on it if two put it in opposite orders, each by more than any stated margin, and it's otherwise too close to tell if one is within that margin. Signs are counted likewise. A percentage is null where the mean size is within the margin. Agreement between methods doesn't show that they're right.", "quantities": [{"quantity": "the free-energy barrier at 25 °C, in kJ/mol, as the largest rise from the separate reactants, their complex or an intermediate", "methods_and_checks": ["Each cluster is a free molecule, whose name gives the bond that breaks after a dash, or as atoms 1 and 2 of its SMILES, and one step's rate isn't a film's etch rate. The functionals' values are def2-TZVPD single points by PySCF 2.15.1, in SMD water unless another continuum is named, on B3LYP-D4's structures, which a learned potential proposed, and with B3LYP-D4's vibrations. Any CCSD(T) is Psi4 1.11's DLPNO, with MP2's correction to the basis limit and ωB97M-V's solvation. The separate reactants are the cluster alone, and the etchant with its waters, each at 1 mol/L but for water, which is pure. Every method's barrier is along the path whose top is the lowest found by ωB97M-V, though it may start from a minimum beside that path, and every method's highest free energy is on that same path, which needn't be the lowest by the other methods. These calculations missed their check against measurements. ωB97M-V's barriers are 13 kJ/mol (17%) off on average for molecules in water, and order 49 of 53 clearly different pairs rightly, but its differences are about as far off as the measured ones are large. Against films' etch rates it's 27 kJ/mol (30%) off for Si, Ge and their compounds, and 44 (54%) too low for metals' oxides. It orders only 24 of 35 clear pairs of films rightly, and wrongly makes nitride faster than silica in dilute HF, and Ge slower than Si in H₂O₂."], "members": [{"member": "Si(OH)₃–F", "note": "Associative.", "ωB97M-V": 31.0, "PBE0-D3(BJ)": 39.3, "r²SCAN-D4": 33.2, "LC-ωPBE-D3(BJ)": 34.3, "CCSD(T)": 33.0, "ωB97M-V in C-PCM": 28.9}, {"member": "Si(OSiH₃)₃–F", "note": "Associative. Its record lists a doubt.", "ωB97M-V": 39.1, "PBE0-D3(BJ)": 47.4, "r²SCAN-D4": 37.5, "LC-ωPBE-D3(BJ)": 47.3, "ωB97M-V in C-PCM": 38.5}], "agreement": {"margin": 4.0, "all methods": {"on_each_member's_sign": {"agree": 2, "disagree": 0}, "on_each_pair's_order": {"agree": 1, "disagree": 0}}, "PBE0-D3(BJ) against ωB97M-V": {"on_each_member's_sign": {"agree": 2, "disagree": 0}, "on_each_pair's_order": {"agree": 1, "disagree": 0}, "mean_difference": 8.3, "mean_absolute_difference_as_percent_of_the_mean_size": 23.7, "mean_absolute_difference_in_changes_between_members_as_percent_of_their_mean_size": 0.0}, "r²SCAN-D4 against ωB97M-V": {"on_each_member's_sign": {"agree": 2, "disagree": 0}, "on_each_pair's_order": {"agree": 1, "disagree": 0}, "mean_difference": 0.3, "mean_absolute_difference_as_percent_of_the_mean_size": 5.4, "mean_absolute_difference_in_changes_between_members_as_percent_of_their_mean_size": 46.9}, "LC-ωPBE-D3(BJ) against ωB97M-V": {"on_each_member's_sign": {"agree": 2, "disagree": 0}, "on_each_pair's_order": {"agree": 1, "disagree": 0}, "mean_difference": 5.75, "mean_absolute_difference_as_percent_of_the_mean_size": 16.4, "mean_absolute_difference_in_changes_between_members_as_percent_of_their_mean_size": 60.5}, "ωB97M-V in C-PCM against ωB97M-V": {"on_each_member's_sign": {"agree": 2, "disagree": 0}, "on_each_pair's_order": {"agree": 1, "disagree": 0}, "mean_difference": -1.35, "mean_absolute_difference_as_percent_of_the_mean_size": 3.9, "mean_absolute_difference_in_changes_between_members_as_percent_of_their_mean_size": 18.5}}}, {"quantity": "the path's highest free energy above the separate reactants at 25 °C, in kJ/mol", "methods_and_checks": ["Each cluster is a free molecule, whose name gives the bond that breaks after a dash, or as atoms 1 and 2 of its SMILES, and one step's rate isn't a film's etch rate. The functionals' values are def2-TZVPD single points by PySCF 2.15.1, in SMD water unless another continuum is named, on B3LYP-D4's structures, which a learned potential proposed, and with B3LYP-D4's vibrations. Any CCSD(T) is Psi4 1.11's DLPNO, with MP2's correction to the basis limit and ωB97M-V's solvation. The separate reactants are the cluster alone, and the etchant with its waters, each at 1 mol/L but for water, which is pure. Every method's barrier is along the path whose top is the lowest found by ωB97M-V, though it may start from a minimum beside that path, and every method's highest free energy is on that same path, which needn't be the lowest by the other methods. These calculations missed their check against measurements. ωB97M-V's barriers are 13 kJ/mol (17%) off on average for molecules in water, and order 49 of 53 clearly different pairs rightly, but its differences are about as far off as the measured ones are large. Against films' etch rates it's 27 kJ/mol (30%) off for Si, Ge and their compounds, and 44 (54%) too low for metals' oxides. It orders only 24 of 35 clear pairs of films rightly, and wrongly makes nitride faster than silica in dilute HF, and Ge slower than Si in H₂O₂."], "members": [{"member": "Si(OH)₃–F", "ωB97M-V": 23.6, "PBE0-D3(BJ)": 26.2, "r²SCAN-D4": 18.3, "LC-ωPBE-D3(BJ)": 31.4, "CCSD(T)": 27.2, "ωB97M-V in C-PCM": 13.3}, {"member": "Si(OSiH₃)₃–F", "ωB97M-V": 39.1, "PBE0-D3(BJ)": 47.4, "r²SCAN-D4": 37.5, "LC-ωPBE-D3(BJ)": 47.3, "ωB97M-V in C-PCM": 38.5}], "agreement": {"margin": 4.0, "all methods": {"on_each_member's_sign": {"agree": 2, "disagree": 0}, "on_each_pair's_order": {"agree": 1, "disagree": 0}}, "PBE0-D3(BJ) against ωB97M-V": {"on_each_member's_sign": {"agree": 2, "disagree": 0}, "on_each_pair's_order": {"agree": 1, "disagree": 0}, "mean_difference": 5.45, "mean_absolute_difference_as_percent_of_the_mean_size": 17.4, "mean_absolute_difference_in_changes_between_members_as_percent_of_their_mean_size": 36.8}, "r²SCAN-D4 against ωB97M-V": {"on_each_member's_sign": {"agree": 2, "disagree": 0}, "on_each_pair's_order": {"agree": 1, "disagree": 0}, "mean_difference": -3.45, "mean_absolute_difference_as_percent_of_the_mean_size": 11.0, "mean_absolute_difference_in_changes_between_members_as_percent_of_their_mean_size": 23.9}, "LC-ωPBE-D3(BJ) against ωB97M-V": {"on_each_member's_sign": {"agree": 2, "disagree": 0}, "on_each_pair's_order": {"agree": 1, "disagree": 0}, "mean_difference": 8.0, "mean_absolute_difference_as_percent_of_the_mean_size": 25.5, "mean_absolute_difference_in_changes_between_members_as_percent_of_their_mean_size": 2.6}, "ωB97M-V in C-PCM against ωB97M-V": {"on_each_member's_sign": {"agree": 2, "disagree": 0}, "on_each_pair's_order": {"agree": 1, "disagree": 0}, "mean_difference": -5.45, "mean_absolute_difference_as_percent_of_the_mean_size": 17.4, "mean_absolute_difference_in_changes_between_members_as_percent_of_their_mean_size": 62.6}}}]}